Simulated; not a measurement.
{"material": "R-3m Ca₂PI(0001) on P6₃mc InN(0001)A", "family": "junctions of semiconductors and insulators", "design": {"substrate": "InN", "film": "Ca2PI", "fit": 1}, "method": "One abrupt interface between two stoichiometric slabs in vacuum, at 0 K, with the film strained to the substrate. Indices are on the axes of each space group's standard setting. Each crystal was relaxed beforehand in r²SCAN+rVV10 in VASP. The learned potential PET-MAD ranked its faces and endings, and with D3 chose the arrangement, and but for magnetic metals and some other magnets set the film's thinning and inner displacements and each slab's far face, which DFT holds as they are. r²SCAN+rVV10 in our DFT code (PAW, 480 eV, dipole correction) relaxed up to 6 Å on each side of the interface, and the same atoms of each slab alone, for up to three pairs of endings. The values are those of the pair with the highest work of separation less the cost of its two cuts, which is the potential's less what the bare slabs gain in DFT. Band edges are those of the unstrained bulk crystals in HSE06, plus any spin–orbit shift, lined up by the atoms' potentials in each slab's middle, and followed to the interface along any field there. The spin–orbit shifts of InN are HSE06's own, on that build. They're how far the whole zone's edges move, against the mean potential, when the coupling is turned on. The spin–orbit shifts of Ca₂PI are from r²SCAN in VASP. A bare slab's levels follow its field only until a band edge reaches the Fermi level, but the dipole follows it all the way, as the joined cell's levels do.", "check_against_measurements": {"summary": "The valence offsets were compared with published measurements on 103 pairs, whatever face was measured, and the conduction offsets on 40, many of them derived from measured gaps. They were 0.91 and 0.93 eV off (root mean square). Half of the valence offsets were within 0.38 eV, but 19 missed by over 1 eV, and the worst by 3.9 eV. Sorted afterwards, those with a face that is said to be made neutral by a partly filled plane, or with a warning of a field, did no better than predicting no change, and those with a gap of over 6 eV were about 1.2 eV off. The work and the dipole are unchecked. About a fifth of the library was added after this comparison: most of its magnets, ordered alloys and semimetals, every crystal of over 24 atoms, and those with Pr, Nd or a noble gas.", "properties": {"valence offset": {"bar": "missed, with a mean error in a change of 0.92 eV, against a bar of 0.35 and 1.76 for predicting no change", "least_change_taken_as_resolved": "0.95 eV"}, "conduction offset": {"bar": "missed, with a mean error in a change of 0.70 eV, against a bar of 0.35 and 1.42 for predicting no change", "least_change_taken_as_resolved": "0.95 eV"}}}, "known_limit": "Our DFT code often warns that a k-mesh, which is shifted off Γ, lacks the crystal's symmetry. For 107 bulk crystals with that warning, the HSE06 gaps were within 0.1 eV of VASP's. Its effect on the slabs is untested.", "warnings": ["Nothing tests how far the two crystals would react in time, or whether this interface could be grown. Other faces, endings or oxygen contents can give very different values."], "caution": "Some of these results are doubtful; see the notes after them.", "substrate": {"formula": "InN", "space_group": "P6_3mc", "lattice_lengths_A": [3.54, 3.54, 5.723], "face": "(0001)A", "cells_in_the_ending": 4, "outer_planes_before_relaxing": "N, In₄ at 2.2 Å, N₄ at 2.9 Å", "on_the_relaxed_bare_face": "each element's outermost atom lies at a depth of 0.0 Å for N and 1.2 Å for In", "hse06_gap_eV": 0.68, "r2scan_rvv10_gap_without_spin_orbit_coupling_eV": 0.04, "spin_orbit_coupling_included": true, "bare_ionisation_energy_eV": null, "bare_electron_affinity_eV": null}, "film": {"formula": "Ca2PI", "space_group": "R-3m", "lattice_lengths_A": [4.289, 4.289, 22.14], "face": "(0001)", "cells_in_the_ending": 2, "outer_planes_before_relaxing": "I, Ca₂ at 2.3 Å", "on_the_relaxed_bare_face": "each element's outermost atom lies at a depth of 0.0 Å for I, 2.2 Å for Ca and 3.6 Å for P", "note": "The lattice lengths are the unstrained crystal's, and the bare levels the strained film's.", "hse06_gap_eV": 2.33, "r2scan_rvv10_gap_without_spin_orbit_coupling_eV": 1.91, "spin_orbit_coupling_included": true, "bare_ionisation_energy_eV": 5.25, "bare_electron_affinity_eV": 2.92}, "fit": "6 cells of Ca₂PI(0001) on 8 of InN(0001)A, with [1-100] along [11-20], in 86.8 Å² and 200 atoms; the film is strained by −4.7% and −4.7% in the plane and +3.2% along its normal", "values": {"valence_offset_eV": 1.27, "conduction_offset_eV": 2.91, "work_of_separation_J_per_m2": 0.65, "shortest_distance_across_A": 2.44, "interface_dipole_eV": 0.32, "alignment": "a broken gap (type III), with the lower conduction edge in InN and the higher valence edge in Ca₂PI"}, "standard_errors": {"valence_offset_eV": 0.2, "conduction_offset_eV": 0.2, "interface_dipole_eV": 0.2}, "definitions": {"valence_offset_eV": "The film's valence edge less the substrate's.", "conduction_offset_eV": "The film's conduction edge less the substrate's.", "work_of_separation_J_per_m2": "The energy to part the interface into two relaxed slabs, with the film still strained.", "shortest_distance_across_A": "The shortest distance between an atom of the substrate and one of the film.", "interface_dipole_eV": "How far joining raises the film's levels against the substrate's, from where a common vacuum level puts them.", "standard_errors": "Rough allowances for tied endings, a field in a slab, charge in r²SCAN's bands or a semimetal's gap on the k-mesh. They aren't statistical, and leave out the method's own error."}, "search": ["the learned potential PET-MAD, with D3's dispersion, relaxed 32 placings of 2 pairs of endings, and has a work of separation of 0.70 J/m² for this one", "InN(0001)A is made neutral by a partly filled outer plane, and ends, before relaxing and in 4 cells of its face, in N, In₄ at 2.2 Å, N₄ at 2.9 Å", "Ca₂PI(0001) is made neutral by a partly filled outer plane, and ends, before relaxing and in 2 cells of its face, in I, Ca₂ at 2.3 Å"], "other_endings": ["in the same DFT with InN ending in In₃, N₄ at 0.7 Å, In₄ at 2.9 Å, which ranks 0.76 J/m² behind: valence offset −0.47 eV, conduction offset +1.17 eV, dipole −0.22 eV and work of separation 0.20 J/m², with I–In nearest across (its joined cell's furthest atom, of In, moved 0.37 Å; less sure, for a field in a slab, next to no gap in the joined cell, states deep in a bare slab's gap and a rearranged bare slab)"], "bonding": "shortest distance across 2.44 Å (Ca–N, the film's atom first); contacts within 1.17 times their covalent radii and 0.7 Å of both atoms' shortest: Ca–N 4.6 per nm² at 2.44–2.52 Å, I–In 5.8 per nm² at 2.94–3.22 Å", "structure": {"cell_A": [[7.081, 0.0, 0.0], [0.0, 12.264, 0.0], [0.0, 0.0, 60.48]], "symbols": "N N N In In In In N N N N In In In In N N N N In In In In N N N N In In In In N N N N In In In In N N N N In In In In N N N N In In In In N N N N In In In In N N N N In In In In N N N N In In In In N N N N In In In In N N N N In In In In N N N N In In In In N N N N In In In In N N N N In In In In N N N N In In In In N I Ca Ca P P Ca Ca I I Ca Ca P P Ca Ca I I Ca Ca P P Ca Ca I I Ca Ca P P Ca Ca I I Ca Ca P P Ca Ca I I Ca Ca P P Ca Ca I I Ca Ca P P Ca Ca I I Ca Ca P P Ca Ca I I Ca Ca P P Ca Ca I", "substrate_atoms": 128, "positions_from_the_learned_potential_A": [[1.8, 5.08, 7.62], [3.54, 2.08, 7.61], [5.28, 5.09, 7.62], [5.12, 0.9, 8.23], [3.54, 4.08, 8.2], [1.97, 0.91, 8.23], [7.08, 4.3, 8.23], [5.32, 1.03, 10.39], [3.54, 4.09, 10.42], [1.76, 1.03, 10.39], [0.0, 4.07, 10.39], [1.79, 5.1, 11.07], [3.54, 2.06, 11.07], [5.29, 5.1, 11.07], [0.0, 2.04, 11.09], [1.77, 5.11, 13.24], [3.54, 2.04, 13.24], [5.31, 5.11, 13.24], [7.08, 2.04, 13.24], [5.31, 1.02, 13.93], [3.54, 4.09, 13.93], [1.77, 1.02, 13.93], [7.08, 4.09, 13.93], [5.31, 1.02, 16.1], [3.54, 4.09, 16.1], [1.77, 1.02, 16.1], [7.08, 4.09, 16.1], [1.77, 5.11, 16.79], [3.54, 2.04, 16.79], [5.31, 5.11, 16.79], [7.08, 2.04, 16.79], [1.77, 5.11, 18.96], [3.54, 2.04, 18.96], [5.31, 5.11, 18.96], [7.08, 2.04, 18.96], [5.31, 1.02, 19.65], [3.54, 4.09, 19.65], [1.77, 1.02, 19.65], [7.08, 4.09, 19.65], [5.31, 1.02, 21.82], [3.54, 4.09, 21.82], [1.77, 1.02, 21.82], [7.08, 4.09, 21.82], [1.77, 5.11, 22.51], [3.54, 2.04, 22.51], [5.31, 5.11, 22.51], [7.08, 2.04, 22.51], [1.75, 5.1, 24.7], [3.51, 1.98, 24.73], [5.32, 5.15, 24.73], [0.03, 2.05, 24.68], [5.35, 1.06, 25.35], [3.54, 4.06, 25.22], [1.7, 0.98, 25.49], [7.06, 4.05, 25.36], [5.44, 1.14, 27.58], [3.56, 4.02, 27.4], [1.67, 0.95, 27.73], [7.05, 4.03, 27.6], [1.78, 5.06, 27.88], [3.52, 1.96, 27.96], [5.3, 5.18, 27.96], [0.03, 2.12, 28.81], [0.1, 2.56, 30.87], [5.34, 11.22, 7.62], [0.0, 8.21, 7.61], [1.74, 11.22, 7.62], [1.58, 7.03, 8.23], [0.0, 10.22, 8.2], [5.51, 7.04, 8.23], [3.54, 10.44, 8.23], [1.78, 7.16, 10.39], [7.08, 10.22, 10.42], [5.3, 7.16, 10.39], [3.54, 10.2, 10.39], [5.33, 11.23, 11.07], [0.0, 8.2, 11.07], [1.75, 11.23, 11.07], [3.54, 8.17, 11.09], [5.31, 11.24, 13.24], [-0.0, 8.18, 13.24], [1.77, 11.24, 13.24], [3.54, 8.18, 13.24], [1.77, 7.15, 13.93], [7.08, 10.22, 13.93], [5.31, 7.15, 13.93], [3.54, 10.22, 13.93], [1.77, 7.15, 16.1], [7.08, 10.22, 16.1], [5.31, 7.15, 16.1], [3.54, 10.22, 16.1], [5.31, 11.24, 16.79], [-0.0, 8.18, 16.79], [1.77, 11.24, 16.79], [3.54, 8.18, 16.79], [5.31, 11.24, 18.96], [-0.0, 8.18, 18.96], [1.77, 11.24, 18.96], [3.54, 8.18, 18.96], [1.77, 7.15, 19.65], [7.08, 10.22, 19.65], [5.31, 7.15, 19.65], [3.54, 10.22, 19.65], [1.77, 7.15, 21.82], [7.08, 10.22, 21.82], [5.31, 7.15, 21.82], [3.54, 10.22, 21.82], [5.31, 11.24, 22.51], [-0.0, 8.18, 22.51], [1.77, 11.24, 22.51], [3.54, 8.18, 22.51], [5.31, 11.28, 24.7], [7.08, 8.17, 24.68], [1.76, 11.27, 24.67], [3.55, 8.19, 24.68], [1.78, 7.17, 25.3], [0.01, 10.22, 25.28], [5.31, 7.22, 25.44], [3.52, 10.24, 25.3], [1.8, 7.09, 27.46], [7.07, 10.26, 27.42], [5.32, 7.28, 27.67], [3.56, 10.29, 27.44], [5.33, 11.3, 27.85], [0.18, 8.29, 28.3], [1.77, 11.05, 28.39], [3.38, 8.31, 28.36], [1.75, 9.17, 29.65], [3.81, 4.85, 52.87], [5.94, 4.84, 50.59], [2.62, 2.8, 50.74], [4.86, 2.8, 49.08], [1.32, 4.85, 49.29], [0.19, 2.8, 47.75], [3.63, 4.84, 47.68], [2.5, 2.8, 45.41], [6.04, 4.85, 45.41], [4.86, 2.8, 43.08], [1.32, 4.85, 43.08], [3.68, 4.85, 41.6], [0.14, 2.8, 41.6], [6.04, 4.85, 40.13], [2.5, 2.8, 40.13], [1.32, 4.85, 37.79], [4.86, 2.8, 37.79], [3.65, 4.84, 35.29], [0.22, 2.84, 35.46], [2.56, 2.78, 33.9], [6.08, 4.81, 33.97], [4.92, 6.94, 32.69], [1.13, 4.39, 32.15], [3.78, 5.1, 30.52], [3.81, 8.94, 52.87], [5.94, 8.93, 50.59], [2.62, 6.89, 50.74], [4.86, 6.89, 49.08], [1.32, 8.93, 49.29], [0.19, 6.89, 47.75], [3.63, 8.93, 47.68], [2.5, 6.89, 45.41], [6.04, 8.94, 45.41], [4.86, 6.89, 43.08], [1.32, 8.94, 43.08], [3.68, 8.94, 41.6], [0.14, 6.89, 41.6], [6.04, 8.94, 40.13], [2.5, 6.89, 40.13], [1.32, 8.94, 37.79], [4.86, 6.89, 37.79], [3.54, 8.89, 35.35], [0.2, 6.84, 35.41], [2.39, 6.85, 33.74], [6.08, 8.94, 34.19], [4.89, 11.02, 32.81], [1.36, 8.99, 32.09], [5.39, 9.12, 30.56], [3.81, 0.76, 52.87], [5.94, 0.76, 50.59], [2.62, 10.98, 50.74], [4.86, 10.98, 49.08], [1.32, 0.76, 49.29], [0.19, 10.98, 47.75], [3.63, 0.76, 47.68], [2.5, 10.98, 45.41], [6.04, 0.76, 45.41], [4.86, 10.98, 43.08], [1.32, 0.76, 43.08], [3.68, 0.76, 41.6], [0.14, 10.98, 41.6], [6.04, 0.76, 40.13], [2.5, 10.98, 40.13], [1.32, 0.76, 37.79], [4.86, 10.98, 37.79], [3.62, 0.77, 35.42], [0.17, 11.0, 35.52], [2.38, 10.99, 33.89], [6.06, 0.8, 34.15], [5.17, 2.72, 32.27], [1.14, 0.95, 32.31], [3.71, 0.52, 30.57]], "relaxed_positions_A": [[1.8, 5.08, 7.62], [3.54, 2.08, 7.61], [5.28, 5.09, 7.62], [5.12, 0.9, 8.23], [3.54, 4.08, 8.2], [1.97, 0.91, 8.23], [7.08, 4.3, 8.23], [5.32, 1.03, 10.39], [3.54, 4.09, 10.42], [1.76, 1.03, 10.39], [0.0, 4.07, 10.39], [1.79, 5.1, 11.07], [3.54, 2.06, 11.07], [5.29, 5.1, 11.07], [0.0, 2.04, 11.09], [1.77, 5.11, 13.24], [3.54, 2.04, 13.24], [5.31, 5.11, 13.24], [7.08, 2.04, 13.24], [5.31, 1.02, 13.93], [3.54, 4.09, 13.93], [1.77, 1.02, 13.93], [7.08, 4.09, 13.93], [5.31, 1.02, 16.1], [3.54, 4.09, 16.1], [1.77, 1.02, 16.1], [7.08, 4.09, 16.1], [1.77, 5.11, 16.79], [3.54, 2.04, 16.79], [5.31, 5.11, 16.79], [7.08, 2.04, 16.79], [1.77, 5.11, 18.96], [3.54, 2.04, 18.96], [5.31, 5.11, 18.96], [7.08, 2.04, 18.96], [5.31, 1.02, 19.65], [3.54, 4.09, 19.65], [1.77, 1.02, 19.65], [7.08, 4.09, 19.65], [5.31, 1.02, 21.82], [3.54, 4.09, 21.82], [1.77, 1.02, 21.82], [7.08, 4.09, 21.82], [1.77, 5.11, 22.51], [3.54, 2.04, 22.51], [5.31, 5.11, 22.51], [7.08, 2.04, 22.51], [1.75, 5.09, 24.69], [3.51, 1.98, 24.73], [5.32, 5.14, 24.73], [0.03, 2.05, 24.68], [5.36, 1.05, 25.37], [3.55, 4.05, 25.25], [1.71, 0.98, 25.5], [7.07, 4.05, 25.38], [5.44, 1.11, 27.59], [3.56, 4.0, 27.43], [1.67, 0.93, 27.72], [7.07, 4.03, 27.61], [1.79, 5.05, 27.96], [3.53, 1.94, 27.99], [5.31, 5.15, 28.0], [0.03, 2.1, 28.82], [0.1, 2.59, 30.86], [5.34, 11.22, 7.62], [0.0, 8.21, 7.61], [1.74, 11.22, 7.62], [1.58, 7.03, 8.23], [0.0, 10.22, 8.2], [5.51, 7.04, 8.23], [3.54, 10.44, 8.23], [1.78, 7.16, 10.39], [7.08, 10.22, 10.42], [5.3, 7.16, 10.39], [3.54, 10.2, 10.39], [5.33, 11.23, 11.07], [0.0, 8.2, 11.07], [1.75, 11.23, 11.07], [3.54, 8.17, 11.09], [5.31, 11.24, 13.24], [0.0, 8.18, 13.24], [1.77, 11.24, 13.24], [3.54, 8.18, 13.24], [1.77, 7.15, 13.93], [7.08, 10.22, 13.93], [5.31, 7.15, 13.93], [3.54, 10.22, 13.93], [1.77, 7.15, 16.1], [7.08, 10.22, 16.1], [5.31, 7.15, 16.1], [3.54, 10.22, 16.1], [5.31, 11.24, 16.79], [0.0, 8.18, 16.79], [1.77, 11.24, 16.79], [3.54, 8.18, 16.79], [5.31, 11.24, 18.96], [0.0, 8.18, 18.96], [1.77, 11.24, 18.96], [3.54, 8.18, 18.96], [1.77, 7.15, 19.65], [7.08, 10.22, 19.65], [5.31, 7.15, 19.65], [3.54, 10.22, 19.65], [1.77, 7.15, 21.82], [7.08, 10.22, 21.82], [5.31, 7.15, 21.82], [3.54, 10.22, 21.82], [5.31, 11.24, 22.51], [0.0, 8.18, 22.51], [1.77, 11.24, 22.51], [3.54, 8.18, 22.51], [5.32, 11.27, 24.68], [7.08, 8.16, 24.68], [1.76, 11.26, 24.66], [3.55, 8.18, 24.68], [1.78, 7.16, 25.32], [0.01, 10.22, 25.3], [5.31, 7.21, 25.46], [3.52, 10.24, 25.31], [1.81, 7.08, 27.47], [7.07, 10.24, 27.43], [5.31, 7.26, 27.69], [3.56, 10.27, 27.44], [5.33, 11.28, 27.9], [0.18, 8.28, 28.32], [1.77, 11.04, 28.4], [3.38, 8.31, 28.38], [1.75, 9.15, 29.67], [3.81, 4.86, 52.87], [5.93, 4.85, 50.59], [2.62, 2.81, 50.75], [4.85, 2.81, 49.09], [1.32, 4.86, 49.29], [0.19, 2.81, 47.75], [3.63, 4.86, 47.69], [2.5, 2.82, 45.41], [6.04, 4.86, 45.41], [4.86, 2.81, 43.08], [1.32, 4.86, 43.08], [3.68, 4.86, 41.61], [0.14, 2.81, 41.61], [6.04, 4.86, 40.13], [2.5, 2.82, 40.13], [1.32, 4.86, 37.8], [4.86, 2.82, 37.8], [3.66, 4.86, 35.36], [0.22, 2.85, 35.49], [2.58, 2.8, 33.92], [6.08, 4.83, 33.99], [4.91, 6.96, 32.72], [1.14, 4.43, 32.23], [3.74, 5.14, 30.53], [3.81, 8.95, 52.87], [5.93, 8.94, 50.59], [2.62, 6.9, 50.75], [4.85, 6.9, 49.09], [1.32, 8.94, 49.29], [0.19, 6.9, 47.75], [3.63, 8.94, 47.69], [2.5, 6.9, 45.41], [6.04, 8.95, 45.41], [4.86, 6.9, 43.08], [1.32, 8.95, 43.08], [3.68, 8.95, 41.61], [0.14, 6.9, 41.61], [6.04, 8.95, 40.13], [2.5, 6.9, 40.13], [1.32, 8.95, 37.8], [4.86, 6.9, 37.8], [3.56, 8.91, 35.41], [0.19, 6.87, 35.45], [2.4, 6.86, 33.78], [6.07, 8.95, 34.18], [4.87, 11.04, 32.85], [1.34, 9.0, 32.16], [5.39, 9.17, 30.56], [3.81, 0.77, 52.87], [5.93, 0.77, 50.59], [2.62, 10.99, 50.75], [4.85, 10.99, 49.09], [1.32, 0.77, 49.29], [0.19, 10.99, 47.75], [3.63, 0.77, 47.69], [2.5, 10.99, 45.41], [6.04, 0.77, 45.41], [4.86, 10.99, 43.08], [1.32, 0.77, 43.08], [3.68, 0.77, 41.61], [0.14, 10.99, 41.61], [6.04, 0.77, 40.13], [2.5, 10.99, 40.13], [1.32, 0.77, 37.8], [4.86, 10.99, 37.8], [3.63, 0.78, 35.47], [0.16, 11.01, 35.54], [2.38, 11.0, 33.91], [6.06, 0.81, 34.15], [5.16, 2.75, 32.32], [1.14, 0.98, 32.37], [3.69, 0.56, 30.58]], "largest_force_eV_per_A": 0.012}, "notes_on_the_results": {"warnings": ["The slab of InN carries a field, by which its levels are put 0.64 eV lower at the interface than in its middle. The values are less sure for that.", "InN's bare levels, and so the dipole, are those of its partly filled plane, and may be far from a real surface's. So may the line-up, where the crystals hardly bond.", "r²SCAN all but closes InN's gap, so its edges are less sure.", "In the slab of Ca₂PI, the elements' potentials have shifted from the bulk's by amounts that differ by 0.39 eV, and their mean places its edges.", "Ca₂PI's bare levels, and so the dipole, are those of its partly filled plane, and may be far from a real surface's. So may the line-up, where the crystals hardly bond.", "In r²SCAN's narrower gaps the two crystals' bands overlap, so charge that passes between them may make the offsets too small.", "The joined cell has rearranged, moving an atom of N in InN by 2.2 Å and an atom of I in Ca₂PI by 1.8 Å, and another search could end elsewhere.", "Alone, the slab of InN has rearranged, moving an atom of N by 2.2 Å. Its bare levels are that slab's, and the work is measured against it.", "Alone, the slab of Ca₂PI has rearranged, moving an atom of I by 2.5 Å. Its bare levels are that slab's, and the work is measured against it.", "The comparison with measurements had no search of the whole zone, and took every spin–orbit shift from r²SCAN, so it doesn't test how the edges of InN are found here."], "why_null": "Values of bare_ionisation_energy_eV and bare_electron_affinity_eV that aren't known to be sound are left out."}, "run_times": ["structure search with the learned potential PET-MAD and D3 (200 atoms): 655 s on 16 vCPUs (AMD EPYC).", "r²SCAN+rVV10 potentials and edges of a bulk crystal in our DFT code, 2 runs (4 atoms): 4 to 6 s each on 16 vCPUs (AMD EPYC).", "HSE06 band edges of a bulk crystal in our DFT code, 2 runs (4 atoms): 6 to 7 s each on 16 vCPUs (AMD EPYC).", "r²SCAN+rVV10 relaxation of a slab in our DFT code, 5 runs (72 to 200 atoms): 54 to 713 s each on 16 vCPUs (AMD EPYC, Intel Xeon).", "r²SCAN+rVV10 single point of a slab in our DFT code, 5 runs (72 to 200 atoms): 77 to 481 s each on 16 vCPUs (AMD EPYC, Intel Xeon).", "HSE06 band edges of InN, at listed points and over the zone, in our DFT code (4 atoms): 10 s on 16 vCPUs (AMD EPYC).", "HSE06 band edges of InN over the zone, without and with spin–orbit coupling, each started from r²SCAN, in our DFT code (4 atoms): 100 s on 16 vCPUs (Intel Xeon).", "HSE06 band edges of Ca₂PI, at listed points and over the zone, in our DFT code (4 atoms): 10 s on 16 vCPUs (Intel Xeon)."]}